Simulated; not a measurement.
{"formula": "Sc7Pt3", "space_group": "P6_3mc", "property": "orbital make-up of the electronic states", "method": {"name": "r²SCAN, with Löwdin's projections of the states", "program": "our DFT code", "known_error": "In our tests on 61 crystals, our DFT code and VASP agreed within 0.05 eV on a centre and 1 point on a share nine times in ten, but another choice of orbitals often changes a share by 10 to 60% of itself, and typically moves a centre by 0.1 eV, or by 0.3 for an early metal's d and 0.7 for a metal's p."}, "notes": ["Our DFT code projects the states on free atoms' orbitals, made orthogonal by Löwdin's method, and our own script averages over energy, so counts and shares are approximate.", "A shell's centre is the mean energy of the middle 80% of its filled states, over all its element's atoms, and its marks are the means around their 10% and 90% points. Its count includes its share of the bonds, so a formally empty shell has one too.", "Energies are from the Fermi level, and states are counted down to −12 eV, or −17 for Sc 3d. A shell may have gaps between its marks, so its centre is a mean and needn't be a level. Weight in a distant band can pull a mark far out, and the centre too.", "Densities of states are of both spins, and are converged to about 5%, except beside narrow peaks and in dips. Those at the Fermi level are averaged over about 0.1 eV, so beside a steep edge they take in its tail.", "The rest of the states lies in shells that aren't named, such as most elements' outer s, or in no orbital, as between the atoms. Most metals' empty p shells aren't projected on, so their neighbours' counts and shares take in part of that weight.", "The d shell of Sc is wide enough to take in part of the neighbours' states, so its weight in the filled states and at the Fermi level can be too high.", "These states are calculated without spin–orbit coupling, which would split Pt 5d.", "The remaining notes are on the crystal's structure and ground state.", "r²SCAN can give a metal moments that are too large, or that the real one lacks, and can choose the wrong order."], "structure": {"cell": {"a": 9.237, "c": 5.853}, "sites": [["Sc", "2b", "1/3", "2/3", 0], ["Sc", "6c", 0.1294, 0.8706, 0.1861], ["Sc", "6c", 0.463, 0.537, 0.4884], ["Pt", "6c", 0.1899, 0.8101, 0.754]], "relaxed_in": "r²SCAN", "starting_structure": "a guess, made by putting other elements into another crystal's structure, and relaxing or resizing it with learned potentials"}, "values": {"filled_shells": {"Sc 3d": {"electrons_per_atom": 1.8, "centre_eV": -1.78, "lower_mark_eV": -4.4, "upper_mark_eV": -0.1}, "Pt 5d": {"electrons_per_atom": 9.0, "centre_eV": -4.0, "lower_mark_eV": -4.5, "upper_mark_eV": -3.4}}, "states_at_the_fermi_level_per_eV_per_atom": 1.22, "mean_states_per_eV_per_atom_in_ranges_from_the_fermi_level": {"−1.5 to 0 eV": 0.67, "−0.3 to 0 eV": 1.26, "0 to 0.3 eV": 1.17, "0 to 1.5 eV": 1.09}, "shares_at_the_fermi_level_percent": {"Sc 3d": 78, "Pt 5d": 4, "the rest": 19}, "states_at_the_fermi_level_per_eV_per_atom_of_its_element": {"Sc 3d": 1.35, "Pt 5d": 0.15}}, "ground_state": {"method": "r²SCAN", "program": "our DFT code", "energy_above_hull_meV_per_atom": 69, "magnetic_order": "ferromagnetic"}, "notes_on_the_results": {"notes": ["Within 1.5 eV of the Fermi level the density of states, per eV and atom and averaged over about 0.1 eV, is highest (1.38) at +0.55 eV. Within 1.5 eV of the Fermi level it is lowest (0.40) at −0.95 eV."]}, "run_times": {"this_property": ["Our DFT code, r²SCAN single point with density of states (20 atoms, 150 k-points, 891-point k-mesh for the density of states, spin-polarised): 3.9 min on 16 vCPUs (Intel Xeon)."]}}